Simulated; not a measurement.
{"title": "Electromigration through the bulk of ZrSi: activation energies and diffusion coefficients", "crystal": {"formula": "ZrSi", "structure": "CrB type", "space group": "Cmcm (63)", "r²SCAN conventional cell's edges in Å, and its angles": [3.769, 9.945, 3.76, 90.0, 90.0, 90.0]}, "method": "Plane-wave PAW DFT in our DFT code, in a periodic cell of 96 sites, at the perfect crystal's lattice at 0 K, with no spin–orbit coupling or zero-point energy. The learned potential PET-MAD proposed the starting structures, and gives none of the values. Structures and vibrations are r²SCAN's, without spin, with 0.25 eV of Gaussian smearing and k-points about 0.25 Å⁻¹ apart. Energies are single points on an interpolated mesh that is three times as fine, extrapolated from 0.15 eV of smearing to none, each with a search for lower electronic and magnetic states at 0.42 Å⁻¹. PBEsol and RPBE take those structures, scaled to their own volumes of the crystal. The smooth cutoff's middle is 360 eV in r²SCAN and 360 eV in the others. Each energy is corrected to zero pressure, by r²SCAN's stress and bulk modulus. Saddles are from climbing-image elastic bands, and each carrier counts only the lowest routes that were found.", "lab_check": "This method missed its lab check. The main method differed from the measured values of 12 energies of vacancies' formation and migration by 12% on average; 5 elements' activation energies of self-diffusion by 3% on average; 5 elements' diffusion coefficients at high temperatures by a factor of 6.9 on average (all too low); 7 tracers' activation energies in compounds by 27% on average (5 too high); and 4 tracers' diffusion coefficients in compounds by a factor of 110 on average (all too low). Those are in Al, Co, Cu, Mo, MoSi2, Ni2Si, Ni3Al, NiAl, TiAl and W, and we found no firm value for Ru, Rh or Ir. Only the compounds' tracers were outside our limits. Compounds were taken as exactly stoichiometric, though a slight excess of one element can move their energies by more than these misses.", "our_tests": "In r²SCAN, in five or six crystals of high symmetry, cells of over twice the size moved 24 single defects' formation energies by 2% on average (0.13 eV at most), and 10 vacancies' barriers by 2% (0.08 eV). One of those cells' 9 searches for an interstitial missed its lowest form, by 0.2 eV. Denser k-points moved such energies by under 1% on average, and prefactors by up to threefold. A second search, on another potential, repeated 20 of 20 defects' barriers, and VASP's single points differed on 13 by under 1% on average (0.04 eV at most). A search can still miss a lower form or route. ", "about": "A current moves atoms by biasing their diffusion, and this gives that diffusion through the bulk, from the listed carriers alone. Their walks' count of parallel paths can be threefold off. A narrow line's surfaces and boundaries are usually faster. An activation energy is the slope of an Arrhenius plot at 300 °C, and includes the carrier's formation. An element's D is its drift speed under a unit force on its atoms, times kT. It counts only net transport. Cycles that swap like atoms add nothing to it, so a tracer can diffuse many times faster, with a lower activation energy. The faster element's drift first changes the composition, while a void needs whole formula units to leave, whose D is that with the composition kept. The divacancy has one vacancy of each element, and an antisite's vacancy is on the sites that the antisite has joined. Defects are dilute and in equilibrium, which a real film may be far from at 400 °C or less. All methods take their entropies from r²SCAN's classical harmonic vibrations, with any under 1.0 THz raised to that, and with an even thermal expansion to first order. Electrons' and spins' entropies are left out. A compound's formation energies are effective ones: the slope of the Arrhenius plot of a defect's number at 300 °C, at a fixed composition, which is about zero for the defect that holds an excess. An excess of either element is held in solution, though a real crystal may shed it as another phase. The temperatures stand for a working chip, an accelerated test and the hottest step in making its wiring, at zero pressure. The current's force isn't calculated here.", "carriers that rest as other defects, in r²SCAN": {"Zr interstitial": "Zr on Si's site and Si interstitial"}, "by composition": {"stoichiometric": {"along a": {"each carrier's activation energy at its limiting saddle, eV": {"Si vacancy": {"r²SCAN": 6.18, "PBEsol": 6.34, "RPBE": 5.72}, "Zr vacancy": {"r²SCAN": 5.62, "PBEsol": 5.81, "RPBE": 5.27}, "Si antisite with a vacancy": {"r²SCAN": 8.07, "PBEsol": 7.93, "RPBE": 7.38}, "Zr antisite with a vacancy": {"r²SCAN": 9.79, "PBEsol": 9.91, "RPBE": 9.13}, "divacancy": {"r²SCAN": 5.95, "PBEsol": 6.18, "RPBE": 5.54}, "Si interstitial": {"r²SCAN": 6.21, "PBEsol": 5.91, "RPBE": 5.72}, "Zr interstitial": {"r²SCAN": 9.62, "PBEsol": 9.34, "RPBE": 9.14}}, "Si": {"set mainly, in r²SCAN at 300 °C, by the": "divacancy", "activation energy, eV": {"r²SCAN": 5.96, "PBEsol": 5.91, "RPBE": 5.58, "spread": "0.38 eV, or 6% of their mean size"}, "r²SCAN prefactor, cm²/s": 2.0, "r²SCAN activation volume, in atoms' volumes": 1.52, "log10 of D, in cm²/s": {"100 °C": {"r²SCAN": -80.2, "PBEsol": -78.8, "RPBE": -74.7, "spread": 5.5}, "300 °C": {"r²SCAN": -52.1, "PBEsol": -50.9, "RPBE": -48.5, "spread": 3.6}, "400 °C": {"r²SCAN": -44.3, "PBEsol": -43.2, "RPBE": -41.2, "spread": 3.1}}}, "Zr": {"set mainly, in r²SCAN at 300 °C, by the": "Zr vacancy", "activation energy, eV": {"r²SCAN": 5.62, "PBEsol": 5.81, "RPBE": 5.27, "spread": "0.54 eV, or 10% of their mean size"}, "r²SCAN prefactor, cm²/s": 0.7, "r²SCAN activation volume, in atoms' volumes": 1.22, "log10 of D, in cm²/s": {"100 °C": {"r²SCAN": -76.0, "PBEsol": -78.7, "RPBE": -71.4, "spread": 7.3}, "300 °C": {"r²SCAN": -49.6, "PBEsol": -51.3, "RPBE": -46.5, "spread": 4.8}, "400 °C": {"r²SCAN": -42.2, "PBEsol": -43.7, "RPBE": -39.6, "spread": 4.1}}}, "whole formula units": {"set mainly, in r²SCAN at 300 °C, by the": "divacancy", "activation energy, eV": {"r²SCAN": 5.96, "PBEsol": 5.84, "RPBE": 5.58, "spread": "0.38 eV, or 7% of their mean size"}, "r²SCAN prefactor, cm²/s": 4.0, "r²SCAN activation volume, in atoms' volumes": 1.52, "log10 of D, in cm²/s": {"100 °C": {"r²SCAN": -79.9, "PBEsol": -78.7, "RPBE": -74.4, "spread": 5.5}, "300 °C": {"r²SCAN": -51.8, "PBEsol": -51.1, "RPBE": -48.2, "spread": 3.6}, "400 °C": {"r²SCAN": -44.0, "PBEsol": -43.5, "RPBE": -40.9, "spread": 3.1}}}}, "along b": {"each carrier's activation energy at its limiting saddle, eV": {"Si vacancy": {"r²SCAN": 7.36, "PBEsol": 7.58, "RPBE": 6.86}, "Zr vacancy": {"r²SCAN": 7.04, "PBEsol": 7.26, "RPBE": 6.59}, "Si antisite with a vacancy": {"r²SCAN": 8.59, "PBEsol": 8.52, "RPBE": 7.89}, "Zr antisite with a vacancy": {"r²SCAN": 10.24, "PBEsol": 10.33, "RPBE": 9.55}, "divacancy": {"r²SCAN": 6.78, "PBEsol": 7.17, "RPBE": 6.35}, "Si interstitial": {"r²SCAN": 7.35, "PBEsol": 7.08, "RPBE": 6.84}, "Zr interstitial": {"r²SCAN": 9.75, "PBEsol": 9.52, "RPBE": 9.2}}, "Si": {"set mainly, in r²SCAN at 300 °C, by the": "divacancy", "activation energy, eV": {"r²SCAN": 6.78, "PBEsol": 7.09, "RPBE": 6.35, "spread": "0.74 eV, or 11% of their mean size"}, "r²SCAN prefactor, cm²/s": 10.0, "r²SCAN activation volume, in atoms' volumes": 2.04, "log10 of D, in cm²/s": {"100 °C": {"r²SCAN": -90.4, "PBEsol": -93.1, "RPBE": -84.7, "spread": 8.4}, "300 °C": {"r²SCAN": -58.5, "PBEsol": -59.7, "RPBE": -54.8, "spread": 4.9}, "400 °C": {"r²SCAN": -49.7, "PBEsol": -50.4, "RPBE": -46.5, "spread": 3.9}}}, "Zr": {"set mainly, in r²SCAN at 300 °C, by the": "divacancy", "activation energy, eV": {"r²SCAN": 6.78, "PBEsol": 7.2, "RPBE": 6.36, "spread": "0.85 eV, or 12% of their mean size"}, "r²SCAN prefactor, cm²/s": 10.0, "r²SCAN activation volume, in atoms' volumes": 2.04, "log10 of D, in cm²/s": {"100 °C": {"r²SCAN": -90.4, "PBEsol": -95.7, "RPBE": -84.7, "spread": 11.0}, "300 °C": {"r²SCAN": -58.5, "PBEsol": -61.8, "RPBE": -54.7, "spread": 7.1}, "400 °C": {"r²SCAN": -49.6, "PBEsol": -52.4, "RPBE": -46.4, "spread": 6.0}}}, "whole formula units": {"set mainly, in r²SCAN at 300 °C, by the": "divacancy", "activation energy, eV": {"r²SCAN": 6.78, "PBEsol": 7.2, "RPBE": 6.35, "spread": "0.85 eV, or 13% of their mean size"}, "r²SCAN prefactor, cm²/s": 20.0, "r²SCAN activation volume, in atoms' volumes": 2.04, "log10 of D, in cm²/s": {"100 °C": {"r²SCAN": -90.1, "PBEsol": -95.4, "RPBE": -84.4, "spread": 11.0}, "300 °C": {"r²SCAN": -58.2, "PBEsol": -61.5, "RPBE": -54.5, "spread": 7.0}, "400 °C": {"r²SCAN": -49.4, "PBEsol": -52.1, "RPBE": -46.2, "spread": 5.9}}}}, "along c": {"each carrier's activation energy at its limiting saddle, eV": {"Si vacancy": {"r²SCAN": 3.07, "PBEsol": 3.16, "RPBE": 2.81}, "Zr vacancy": {"r²SCAN": 5.62, "PBEsol": 5.81, "RPBE": 5.27}, "Si antisite with a vacancy": {"r²SCAN": 8.07, "PBEsol": 7.93, "RPBE": 7.38}, "Zr antisite with a vacancy": {"r²SCAN": 8.35, "PBEsol": 8.38, "RPBE": 7.82}, "divacancy": {"r²SCAN": 5.95, "PBEsol": 6.18, "RPBE": 5.54}, "Si interstitial": {"r²SCAN": 6.58, "PBEsol": 6.43, "RPBE": 6.16}, "Zr interstitial": {"r²SCAN": 9.47, "PBEsol": 9.14, "RPBE": 8.98}}, "Si": {"set mainly, in r²SCAN at 300 °C, by the": "Si vacancy", "activation energy, eV": {"r²SCAN": 3.07, "PBEsol": 3.16, "RPBE": 2.81, "spread": "0.35 eV, or 11% of their mean size"}, "r²SCAN prefactor, cm²/s": 0.01, "r²SCAN activation volume, in atoms' volumes": 0.87, "log10 of D, in cm²/s": {"100 °C": {"r²SCAN": -43.4, "PBEsol": -44.5, "RPBE": -39.9, "spread": 4.6}, "300 °C": {"r²SCAN": -28.9, "PBEsol": -29.6, "RPBE": -26.6, "spread": 3.0}, "400 °C": {"r²SCAN": -24.9, "PBEsol": -25.5, "RPBE": -22.9, "spread": 2.6}}}, "Zr": {"set mainly, in r²SCAN at 300 °C, by the": "Zr vacancy", "activation energy, eV": {"r²SCAN": 5.62, "PBEsol": 5.81, "RPBE": 5.27, "spread": "0.54 eV, or 10% of their mean size"}, "r²SCAN prefactor, cm²/s": 0.7, "r²SCAN activation volume, in atoms' volumes": 1.22, "log10 of D, in cm²/s": {"100 °C": {"r²SCAN": -76.0, "PBEsol": -78.7, "RPBE": -71.4, "spread": 7.3}, "300 °C": {"r²SCAN": -49.6, "PBEsol": -51.3, "RPBE": -46.5, "spread": 4.8}, "400 °C": {"r²SCAN": -42.2, "PBEsol": -43.7, "RPBE": -39.6, "spread": 4.1}}}, "whole formula units": {"set mainly, in r²SCAN at 300 °C, by the": "Zr vacancy", "activation energy, eV": {"r²SCAN": 5.62, "PBEsol": 5.81, "RPBE": 5.27, "spread": "0.54 eV, or 10% of their mean size"}, "r²SCAN prefactor, cm²/s": 1.0, "r²SCAN activation volume, in atoms' volumes": 1.22, "log10 of D, in cm²/s": {"100 °C": {"r²SCAN": -75.7, "PBEsol": -78.4, "RPBE": -71.1, "spread": 7.3}, "300 °C": {"r²SCAN": -49.3, "PBEsol": -51.0, "RPBE": -46.2, "spread": 4.8}, "400 °C": {"r²SCAN": -41.9, "PBEsol": -43.4, "RPBE": -39.3, "spread": 4.1}}}}}, "0.2 at.% more Si": {"along a": {"each carrier's activation energy at its limiting saddle, eV": {"Si vacancy": {"r²SCAN": 7.82, "PBEsol": 7.82, "RPBE": 7.16}, "Zr vacancy": {"r²SCAN": 3.97, "PBEsol": 4.33, "RPBE": 3.83}, "Si antisite with a vacancy": {"r²SCAN": 3.14, "PBEsol": 3.48, "RPBE": 3.06}, "Zr antisite with a vacancy": {"r²SCAN": 14.72, "PBEsol": 14.36, "RPBE": 13.45}, "divacancy": {"r²SCAN": 5.95, "PBEsol": 6.18, "RPBE": 5.54}, "Si interstitial": {"r²SCAN": 4.57, "PBEsol": 4.43, "RPBE": 4.28}, "Zr interstitial": {"r²SCAN": 11.26, "PBEsol": 10.83, "RPBE": 10.58}}, "Si": {"set mainly, in r²SCAN at 300 °C, by the": "Si antisite with a vacancy", "activation energy, eV": {"r²SCAN": 3.15, "PBEsol": 3.49, "RPBE": 3.08, "spread": "0.41 eV, or 13% of their mean size"}, "r²SCAN prefactor, cm²/s": 1e-06, "r²SCAN activation volume, in atoms' volumes": 1.06, "log10 of D, in cm²/s": {"100 °C": {"r²SCAN": -48.5, "PBEsol": -53.2, "RPBE": -47.5, "spread": 5.7}, "300 °C": {"r²SCAN": -33.6, "PBEsol": -36.8, "RPBE": -33.0, "spread": 3.8}, "400 °C": {"r²SCAN": -29.5, "PBEsol": -32.2, "RPBE": -29.0, "spread": 3.2}}}, "Zr": {"set mainly, in r²SCAN at 300 °C, by the": "Si antisite with a vacancy", "activation energy, eV": {"r²SCAN": 3.15, "PBEsol": 3.49, "RPBE": 3.08, "spread": "0.41 eV, or 13% of their mean size"}, "r²SCAN prefactor, cm²/s": 5e-06, "r²SCAN activation volume, in atoms' volumes": 1.06, "log10 of D, in cm²/s": {"100 °C": {"r²SCAN": -47.9, "PBEsol": -52.6, "RPBE": -46.9, "spread": 5.7}, "300 °C": {"r²SCAN": -33.0, "PBEsol": -36.2, "RPBE": -32.4, "spread": 3.8}, "400 °C": {"r²SCAN": -28.9, "PBEsol": -31.6, "RPBE": -28.4, "spread": 3.2}}}, "whole formula units": {"set mainly, in r²SCAN at 300 °C, by the": "Zr vacancy", "activation energy, eV": {"r²SCAN": 3.97, "PBEsol": 4.42, "RPBE": 3.84, "spread": "0.58 eV, or 14% of their mean size"}, "r²SCAN prefactor, cm²/s": 0.0006, "r²SCAN activation volume, in atoms' volumes": 1.19, "log10 of D, in cm²/s": {"100 °C": {"r²SCAN": -56.9, "PBEsol": -61.0, "RPBE": -54.9, "spread": 6.1}, "300 °C": {"r²SCAN": -38.1, "PBEsol": -40.2, "RPBE": -36.9, "spread": 3.3}, "400 °C": {"r²SCAN": -32.9, "PBEsol": -34.4, "RPBE": -31.9, "spread": 2.5}}}}, "along b": {"each carrier's activation energy at its limiting saddle, eV": {"Si vacancy": {"r²SCAN": 9.0, "PBEsol": 9.06, "RPBE": 8.29}, "Zr vacancy": {"r²SCAN": 5.39, "PBEsol": 5.77, "RPBE": 5.15}, "Si antisite with a vacancy": {"r²SCAN": 3.66, "PBEsol": 4.07, "RPBE": 3.58}, "Zr antisite with a vacancy": {"r²SCAN": 15.17, "PBEsol": 14.78, "RPBE": 13.87}, "divacancy": {"r²SCAN": 6.78, "PBEsol": 7.17, "RPBE": 6.35}, "Si interstitial": {"r²SCAN": 5.71, "PBEsol": 5.6, "RPBE": 5.4}, "Zr interstitial": {"r²SCAN": 11.4, "PBEsol": 11.0, "RPBE": 10.64}}, "Si": {"set mainly, in r²SCAN at 300 °C, by the": "Si antisite with a vacancy", "activation energy, eV": {"r²SCAN": 3.66, "PBEsol": 4.07, "RPBE": 3.58, "spread": "0.49 eV, or 13% of their mean size"}, "r²SCAN prefactor, cm²/s": 6e-06, "r²SCAN activation volume, in atoms' volumes": 1.28, "log10 of D, in cm²/s": {"100 °C": {"r²SCAN": -54.7, "PBEsol": -60.2, "RPBE": -53.6, "spread": 6.6}, "300 °C": {"r²SCAN": -37.4, "PBEsol": -41.0, "RPBE": -36.7, "spread": 4.3}, "400 °C": {"r²SCAN": -32.7, "PBEsol": -35.7, "RPBE": -32.0, "spread": 3.7}}}, "Zr": {"set mainly, in r²SCAN at 300 °C, by the": "Si antisite with a vacancy", "activation energy, eV": {"r²SCAN": 3.66, "PBEsol": 4.07, "RPBE": 3.58, "spread": "0.49 eV, or 13% of their mean size"}, "r²SCAN prefactor, cm²/s": 2e-05, "r²SCAN activation volume, in atoms' volumes": 1.28, "log10 of D, in cm²/s": {"100 °C": {"r²SCAN": -54.1, "PBEsol": -59.5, "RPBE": -53.0, "spread": 6.5}, "300 °C": {"r²SCAN": -36.8, "PBEsol": -40.4, "RPBE": -36.1, "spread": 4.3}, "400 °C": {"r²SCAN": -32.1, "PBEsol": -35.1, "RPBE": -31.4, "spread": 3.7}}}, "whole formula units": {"set mainly, in r²SCAN at 300 °C, by the": "Zr vacancy", "activation energy, eV": {"r²SCAN": 5.45, "PBEsol": 5.61, "RPBE": 5.25, "spread": "0.36 eV, or 7% of their mean size"}, "r²SCAN prefactor, cm²/s": 0.1, "r²SCAN activation volume, in atoms' volumes": 1.42, "log10 of D, in cm²/s": {"100 °C": {"r²SCAN": -74.3, "PBEsol": -75.5, "RPBE": -71.1, "spread": 4.4}, "300 °C": {"r²SCAN": -48.8, "PBEsol": -49.0, "RPBE": -46.6, "spread": 2.4}, "400 °C": {"r²SCAN": -41.7, "PBEsol": -41.7, "RPBE": -39.7, "spread": 2.0}}}}, "along c": {"each carrier's activation energy at its limiting saddle, eV": {"Si vacancy": {"r²SCAN": 4.71, "PBEsol": 4.64, "RPBE": 4.25}, "Zr vacancy": {"r²SCAN": 3.97, "PBEsol": 4.33, "RPBE": 3.83}, "Si antisite with a vacancy": {"r²SCAN": 3.14, "PBEsol": 3.48, "RPBE": 3.06}, "Zr antisite with a vacancy": {"r²SCAN": 13.28, "PBEsol": 12.83, "RPBE": 12.14}, "divacancy": {"r²SCAN": 5.95, "PBEsol": 6.18, "RPBE": 5.54}, "Si interstitial": {"r²SCAN": 4.94, "PBEsol": 4.95, "RPBE": 4.72}, "Zr interstitial": {"r²SCAN": 11.11, "PBEsol": 10.62, "RPBE": 10.42}}, "Si": {"set mainly, in r²SCAN at 300 °C, by the": "Si antisite with a vacancy", "activation energy, eV": {"r²SCAN": 3.15, "PBEsol": 3.49, "RPBE": 3.08, "spread": "0.41 eV, or 13% of their mean size"}, "r²SCAN prefactor, cm²/s": 1e-06, "r²SCAN activation volume, in atoms' volumes": 1.06, "log10 of D, in cm²/s": {"100 °C": {"r²SCAN": -48.5, "PBEsol": -53.2, "RPBE": -47.5, "spread": 5.7}, "300 °C": {"r²SCAN": -33.6, "PBEsol": -36.8, "RPBE": -33.1, "spread": 3.7}, "400 °C": {"r²SCAN": -29.5, "PBEsol": -32.2, "RPBE": -29.0, "spread": 3.2}}}, "Zr": {"set mainly, in r²SCAN at 300 °C, by the": "Si antisite with a vacancy", "activation energy, eV": {"r²SCAN": 3.15, "PBEsol": 3.49, "RPBE": 3.08, "spread": "0.41 eV, or 13% of their mean size"}, "r²SCAN prefactor, cm²/s": 5e-06, "r²SCAN activation volume, in atoms' volumes": 1.06, "log10 of D, in cm²/s": {"100 °C": {"r²SCAN": -47.9, "PBEsol": -52.6, "RPBE": -46.9, "spread": 5.7}, "300 °C": {"r²SCAN": -33.0, "PBEsol": -36.2, "RPBE": -32.4, "spread": 3.8}, "400 °C": {"r²SCAN": -28.9, "PBEsol": -31.6, "RPBE": -28.4, "spread": 3.2}}}, "whole formula units": {"set mainly, in r²SCAN at 300 °C, by the": "Zr vacancy", "activation energy, eV": {"r²SCAN": 3.97, "PBEsol": 4.6, "RPBE": 4.03, "spread": "0.63 eV, or 15% of their mean size"}, "r²SCAN prefactor, cm²/s": 0.0006, "r²SCAN activation volume, in atoms' volumes": 1.19, "log10 of D, in cm²/s": {"100 °C": {"r²SCAN": -56.9, "PBEsol": -61.6, "RPBE": -54.9, "spread": 6.7}, "300 °C": {"r²SCAN": -38.1, "PBEsol": -40.3, "RPBE": -36.6, "spread": 3.7}, "400 °C": {"r²SCAN": -32.9, "PBEsol": -34.3, "RPBE": -31.3, "spread": 3.0}}}}}, "0.2 at.% more Zr": {"along a": {"each carrier's activation energy at its limiting saddle, eV": {"Si vacancy": {"r²SCAN": 4.25, "PBEsol": 4.4, "RPBE": 3.91}, "Zr vacancy": {"r²SCAN": 7.54, "PBEsol": 7.76, "RPBE": 7.07}, "Si antisite with a vacancy": {"r²SCAN": 13.83, "PBEsol": 13.76, "RPBE": 12.79}, "Zr antisite with a vacancy": {"r²SCAN": 4.03, "PBEsol": 4.08, "RPBE": 3.72}, "divacancy": {"r²SCAN": 5.95, "PBEsol": 6.18, "RPBE": 5.54}, "Si interstitial": {"r²SCAN": 8.14, "PBEsol": 7.86, "RPBE": 7.53}, "Zr interstitial": {"r²SCAN": 7.69, "PBEsol": 7.4, "RPBE": 7.34}}, "Si": {"set mainly, in r²SCAN at 300 °C, by the": "Zr antisite with a vacancy", "activation energy, eV": {"r²SCAN": 4.05, "PBEsol": 4.08, "RPBE": 3.76, "spread": "0.33 eV, or 8% of their mean size"}, "r²SCAN prefactor, cm²/s": 0.01, "r²SCAN activation volume, in atoms' volumes": 0.8, "log10 of D, in cm²/s": {"100 °C": {"r²SCAN": -56.5, "PBEsol": -57.1, "RPBE": -52.5, "spread": 4.6}, "300 °C": {"r²SCAN": -37.4, "PBEsol": -37.9, "RPBE": -34.8, "spread": 3.1}, "400 °C": {"r²SCAN": -32.1, "PBEsol": -32.5, "RPBE": -29.9, "spread": 2.6}}}, "Zr": {"set mainly, in r²SCAN at 300 °C, by the": "Zr antisite with a vacancy", "activation energy, eV": {"r²SCAN": 4.03, "PBEsol": 4.08, "RPBE": 3.72, "spread": "0.36 eV, or 9% of their mean size"}, "r²SCAN prefactor, cm²/s": 0.002, "r²SCAN activation volume, in atoms' volumes": 0.77, "log10 of D, in cm²/s": {"100 °C": {"r²SCAN": -57.1, "PBEsol": -57.7, "RPBE": -53.1, "spread": 4.6}, "300 °C": {"r²SCAN": -38.1, "PBEsol": -38.5, "RPBE": -35.5, "spread": 3.0}, "400 °C": {"r²SCAN": -32.8, "PBEsol": -33.1, "RPBE": -30.6, "spread": 2.5}}}, "whole formula units": {"set mainly, in r²SCAN at 300 °C, by the": "Si vacancy", "activation energy, eV": {"r²SCAN": 4.24, "PBEsol": 4.4, "RPBE": 3.9, "spread": "0.50 eV, or 12% of their mean size"}, "r²SCAN prefactor, cm²/s": 0.01, "r²SCAN activation volume, in atoms' volumes": 1.1, "log10 of D, in cm²/s": {"100 °C": {"r²SCAN": -59.2, "PBEsol": -61.1, "RPBE": -54.7, "spread": 6.4}, "300 °C": {"r²SCAN": -39.2, "PBEsol": -40.4, "RPBE": -36.2, "spread": 4.2}, "400 °C": {"r²SCAN": -33.6, "PBEsol": -34.6, "RPBE": -31.2, "spread": 3.4}}}}, "along b": {"each carrier's activation energy at its limiting saddle, eV": {"Si vacancy": {"r²SCAN": 5.43, "PBEsol": 5.64, "RPBE": 5.05}, "Zr vacancy": {"r²SCAN": 8.96, "PBEsol": 9.2, "RPBE": 8.4}, "Si antisite with a vacancy": {"r²SCAN": 14.36, "PBEsol": 14.35, "RPBE": 13.31}, "Zr antisite with a vacancy": {"r²SCAN": 4.47, "PBEsol": 4.5, "RPBE": 4.14}, "divacancy": {"r²SCAN": 6.78, "PBEsol": 7.17, "RPBE": 6.35}, "Si interstitial": {"r²SCAN": 9.28, "PBEsol": 9.03, "RPBE": 8.65}, "Zr interstitial": {"r²SCAN": 7.83, "PBEsol": 7.58, "RPBE": 7.4}}, "Si": {"set mainly, in r²SCAN at 300 °C, by the": "Zr antisite with a vacancy", "activation energy, eV": {"r²SCAN": 4.47, "PBEsol": 4.49, "RPBE": 4.14, "spread": "0.36 eV, or 8% of their mean size"}, "r²SCAN prefactor, cm²/s": 0.01, "r²SCAN activation volume, in atoms' volumes": 0.78, "log10 of D, in cm²/s": {"100 °C": {"r²SCAN": -62.4, "PBEsol": -62.7, "RPBE": -58.0, "spread": 4.7}, "300 °C": {"r²SCAN": -41.3, "PBEsol": -41.5, "RPBE": -38.4, "spread": 3.1}, "400 °C": {"r²SCAN": -35.4, "PBEsol": -35.6, "RPBE": -33.1, "spread": 2.5}}}, "Zr": {"set mainly, in r²SCAN at 300 °C, by the": "Zr antisite with a vacancy", "activation energy, eV": {"r²SCAN": 4.47, "PBEsol": 4.49, "RPBE": 4.14, "spread": "0.36 eV, or 8% of their mean size"}, "r²SCAN prefactor, cm²/s": 0.003, "r²SCAN activation volume, in atoms' volumes": 0.78, "log10 of D, in cm²/s": {"100 °C": {"r²SCAN": -63.0, "PBEsol": -63.3, "RPBE": -58.6, "spread": 4.7}, "300 °C": {"r²SCAN": -41.9, "PBEsol": -42.1, "RPBE": -39.0, "spread": 3.1}, "400 °C": {"r²SCAN": -36.0, "PBEsol": -36.2, "RPBE": -33.7, "spread": 2.5}}}, "whole formula units": {"set mainly, in r²SCAN at 300 °C, by the": "Si vacancy", "activation energy, eV": {"r²SCAN": 5.43, "PBEsol": 5.64, "RPBE": 5.05, "spread": "0.58 eV, or 11% of their mean size"}, "r²SCAN prefactor, cm²/s": 0.2, "r²SCAN activation volume, in atoms' volumes": 1.36, "log10 of D, in cm²/s": {"100 °C": {"r²SCAN": -74.1, "PBEsol": -76.8, "RPBE": -69.0, "spread": 7.8}, "300 °C": {"r²SCAN": -48.5, "PBEsol": -50.2, "RPBE": -45.1, "spread": 5.1}, "400 °C": {"r²SCAN": -41.4, "PBEsol": -42.8, "RPBE": -38.5, "spread": 4.3}}}}, "along c": {"each carrier's activation energy at its limiting saddle, eV": {"Si vacancy": {"r²SCAN": 1.15, "PBEsol": 1.21, "RPBE": 1.01}, "Zr vacancy": {"r²SCAN": 7.54, "PBEsol": 7.76, "RPBE": 7.07}, "Si antisite with a vacancy": {"r²SCAN": 13.83, "PBEsol": 13.76, "RPBE": 12.79}, "Zr antisite with a vacancy": {"r²SCAN": 2.58, "PBEsol": 2.55, "RPBE": 2.41}, "divacancy": {"r²SCAN": 5.95, "PBEsol": 6.18, "RPBE": 5.54}, "Si interstitial": {"r²SCAN": 8.51, "PBEsol": 8.38, "RPBE": 7.97}, "Zr interstitial": {"r²SCAN": 7.55, "PBEsol": 7.19, "RPBE": 7.18}}, "Si": {"set mainly, in r²SCAN at 300 °C, by the": "Si vacancy", "activation energy, eV": {"r²SCAN": 1.15, "PBEsol": 1.21, "RPBE": 1.01, "spread": "0.21 eV, or 18% of their mean size"}, "r²SCAN prefactor, cm²/s": 0.0004, "r²SCAN activation volume, in atoms' volumes": 0.43, "log10 of D, in cm²/s": {"100 °C": {"r²SCAN": -18.9, "PBEsol": -19.8, "RPBE": -17.1, "spread": 2.7}, "300 °C": {"r²SCAN": -13.5, "PBEsol": -14.1, "RPBE": -12.3, "spread": 1.8}, "400 °C": {"r²SCAN": -12.0, "PBEsol": -12.5, "RPBE": -11.0, "spread": 1.5}}}, "Zr": {"set mainly, in r²SCAN at 300 °C, by the": "Zr antisite with a vacancy", "activation energy, eV": {"r²SCAN": 2.56, "PBEsol": 2.53, "RPBE": 2.38, "spread": "0.17 eV, or 7% of their mean size"}, "r²SCAN prefactor, cm²/s": 0.0001, "r²SCAN activation volume, in atoms' volumes": 0.32, "log10 of D, in cm²/s": {"100 °C": {"r²SCAN": -38.5, "PBEsol": -38.0, "RPBE": -36.2, "spread": 2.3}, "300 °C": {"r²SCAN": -26.4, "PBEsol": -26.1, "RPBE": -24.9, "spread": 1.5}, "400 °C": {"r²SCAN": -23.1, "PBEsol": -22.8, "RPBE": -21.8, "spread": 1.3}}}, "whole formula units": {"set mainly, in r²SCAN at 300 °C, by the": "Zr antisite with a vacancy", "activation energy, eV": {"r²SCAN": 2.56, "PBEsol": 2.53, "RPBE": 2.38, "spread": "0.17 eV, or 7% of their mean size"}, "r²SCAN prefactor, cm²/s": 0.0003, "r²SCAN activation volume, in atoms' volumes": 0.32, "log10 of D, in cm²/s": {"100 °C": {"r²SCAN": -38.2, "PBEsol": -37.7, "RPBE": -35.9, "spread": 2.3}, "300 °C": {"r²SCAN": -26.1, "PBEsol": -25.8, "RPBE": -24.6, "spread": 1.5}, "400 °C": {"r²SCAN": -22.7, "PBEsol": -22.5, "RPBE": -21.5, "spread": 1.2}}}}}}, "for reference, copper, calculated alike": {"set mainly, in r²SCAN at 300 °C, by the": "Cu vacancy", "activation energy, eV": {"r²SCAN": 1.96, "PBEsol": 2.07, "RPBE": 1.68, "spread": "0.39 eV, or 20% of their mean size"}, "r²SCAN prefactor, cm²/s": 0.05, "r²SCAN activation volume, in atoms' volumes": 0.83, "log10 of D, in cm²/s": {"100 °C": {"r²SCAN": -27.8, "PBEsol": -29.3, "RPBE": -24.1, "spread": 5.2}, "300 °C": {"r²SCAN": -18.6, "PBEsol": -19.5, "RPBE": -16.1, "spread": 3.4}, "400 °C": {"r²SCAN": -16.0, "PBEsol": -16.8, "RPBE": -13.9, "spread": 2.9}}}, "doubts": ["Some of these results are doubtful; see the notes after them."], "notes_on_the_results": {"doubts": ["For the Si vacancy: The potential's search left paths untried or unsettled that might be lower along b.", "For the Si antisite with a vacancy: The potential's search left paths untried or unsettled that might be lower.", "For the Zr antisite with a vacancy: The potential's search left paths untried or unsettled that might be lower along b.", "For the Si interstitial: The potential's search left paths untried or unsettled that might be lower along b.", "For the Zr interstitial: The potential's search left paths untried or unsettled that might be lower."]}}